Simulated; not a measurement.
{"material": "Fd-3m LaPt₂(100) on P-43m Cu₃TaSe₄(100)", "family": "metals on semiconductors and insulators", "design": {"substrate": "Cu3TaSe4", "film": "LaPt2", "fit": 1}, "method": "One abrupt interface between two stoichiometric slabs in vacuum, at 0 K, with the film strained to the substrate. Indices are on the axes of each space group's standard setting. Each crystal was relaxed beforehand in r²SCAN+rVV10 in VASP. The learned potential PET-MAD ranked its faces and endings, and with D3 chose the arrangement, and but for magnetic metals and some other magnets set the film's thinning and inner displacements and each slab's far face, which DFT holds as they are. r²SCAN+rVV10 in our DFT code (PAW, 480 eV, dipole correction) relaxed up to 6 Å on each side of the interface, and the same atoms of each slab alone, for up to three pairs of endings. The values are those of the pair with the highest work of separation less the cost of its two cuts, which is the potential's less what the bare slabs gain in DFT. Band edges are those of the unstrained bulk crystals in HSE06, plus any spin–orbit shift from r²SCAN in VASP, lined up by the atoms' potentials in each slab's middle, and followed to the interface along any field there.", "check_against_measurements": {"summary": "The barriers were compared with published measurements on 249 pairs, whatever face was measured and with a pair's two barriers related by its measured gap, and were 0.45 eV off for electrons and 0.53 for holes (root mean square), with the largest misses on wide gaps. Their differences between two substrates under one metal beat predicting none, though for electrons only narrowly without the gaps of over 5 eV, but those between two metals on one substrate didn't: they were 0.44 eV off against 0.38, though 70% of those measured at 0.2 eV or more had the right sign. The works were compared with those of 62 pairs, mostly from liquid drops on ceramics or glass and then raised by 28% (the median by which the solid metals' calculated surface energies exceed their liquids' measured surface tensions), and were 0.76 J/m² too high on average, most of all on nitrides, SiC and diamond, and their differences were worse than predicting none (1.04 against 0.54 J/m²). The dipole is unchecked. Where two metals' barriers were calculated to differ by 0.65 eV or more, the measured difference was typically a third of that, so a ranking of metals is the calculation's, and may not hold in real contacts. The 25 electron barriers that were calculated at 0.6 eV or less, with 1.5 eV or more for holes, were 0.5 eV too low on average. About a fifth of the library was added after this comparison: most of its magnets, ordered alloys and semimetals, every crystal of over 24 atoms, and those with Pr, Nd or a noble gas. Eleven electron barriers with those metals, seven of them Cr's, were then 0.77 eV off, or 0.43 without Cr on BN, which was 2.2 eV too low. Three more were stopped unfinished.", "properties": {"electron barrier": {"bar": "missed, with an error in a change of substrate of 0.63 eV, against a bar of 0.40 and 1.31 for predicting no change", "least_change_taken_as_resolved": "0.65 eV"}, "hole barrier": {"bar": "missed, with an error in a change of substrate of 0.80 eV, against a bar of 0.40 and 1.71 for predicting no change", "least_change_taken_as_resolved": "0.8 eV"}}, "failed": {"a barrier's change between two metals on one substrate": "an error of 0.44 eV, against a bar of 0.40 and 0.38 for predicting no change", "work of separation": "an error in a change of 1.04 J/m², against a bar of 0.45 and 0.54 for predicting no change"}}, "warnings": ["Nothing tests how far the two crystals would react in time, or whether this interface could be grown. Other faces, endings or oxygen contents can give very different values."], "caution": "Some of these results are doubtful; see the notes after them.", "substrate": {"formula": "Cu3TaSe4", "space_group": "P-43m", "lattice_lengths_A": [5.619, 5.619, 5.619], "face": "(100)", "cells_in_the_ending": 2, "outer_planes_before_relaxing": "Cu, Se₄ at 1.4 Å, Cu₄Ta₂ at 2.8 Å", "on_the_relaxed_bare_face": "each element's outermost atom lies at a depth of 0.0 Å for Se, 1.4 Å for Cu and 1.5 Å for Ta", "hse06_gap_eV": 2.39, "r2scan_rvv10_gap_without_spin_orbit_coupling_eV": 1.74, "spin_orbit_coupling_included": true, "bare_ionisation_energy_eV": 6.19, "bare_electron_affinity_eV": 3.8}, "film": {"formula": "LaPt2", "space_group": "Fd-3m", "lattice_lengths_A": [7.801, 7.801, 7.801], "face": "(100)", "cells_in_the_ending": 1, "outer_planes_before_relaxing": "La, Pt₂ at 1.0 Å, La at 2.0 Å, Pt₂ at 2.9 Å", "on_the_relaxed_bare_face": "each element's outermost atom lies at a depth of 0.0 Å for La and 2.1 Å for Pt", "note": "The lattice lengths are the unstrained crystal's, and the bare levels the strained film's.", "bare_work_function_eV": 2.62}, "fit": "2 cells of LaPt₂(100) on 2 of Cu₃TaSe₄(100), with [010] along [011], in 63.2 Å² and 100 atoms; the film is strained by +1.9% and +1.9% in the plane and −2.4% along its normal", "values": {"electron_barrier_eV": 0.47, "hole_barrier_eV": 1.92, "work_of_separation_J_per_m2": 1.34, "shortest_distance_across_A": 2.5, "interface_dipole_eV": -1.65}, "standard_errors": {"electron_barrier_eV": 0.02, "hole_barrier_eV": 0.02, "interface_dipole_eV": 0.47}, "definitions": {"electron_barrier_eV": "The substrate's conduction edge less the Fermi level.", "hole_barrier_eV": "The Fermi level less the substrate's valence edge.", "work_of_separation_J_per_m2": "The energy to part the interface into two relaxed slabs, with the film still strained.", "shortest_distance_across_A": "The shortest distance between an atom of the substrate and one of the film.", "interface_dipole_eV": "How far joining raises the film's levels against the substrate's, from where a common vacuum level puts them.", "standard_errors": "Rough allowances for tied endings, a field in a slab, charge in r²SCAN's bands or a semimetal's gap on the k-mesh. They aren't statistical, and leave out the method's own error."}, "search": ["the learned potential PET-MAD, with D3's dispersion, relaxed 30 placings of 3 pairs of endings, and has a work of separation of 1.60 J/m² for this one", "Cu₃TaSe₄(100) is made neutral by a partly filled outer plane, and ends, before relaxing and in 2 cells of its face, in Cu, Se₄ at 1.4 Å, Cu₄Ta₂ at 2.8 Å", "LaPt₂ ends, before relaxing and in one cell of its face, in La, Pt₂ at 1.0 Å, La at 2.0 Å, Pt₂ at 2.9 Å"], "other_endings": ["in the same DFT with LaPt₂ ending in Pt, La at 1.0 Å, Pt₂ at 2.0 Å, La at 2.9 Å (the cut goes through a plane of Pt₂, and leaves it partly filled, with Pt), which ranks 0.12 J/m² behind: electron barrier 0.43 eV, hole barrier 1.97 eV, dipole −0.72 eV and work of separation 1.33 J/m², with a bare work function of 3.50 eV for LaPt₂ and Pt–Cu nearest across (its joined cell's furthest atom, of Cu, moved 2.10 Å; less sure, for a rearranged joined cell, a rearranged bare slab and the start of a reaction or of mixing)", "in the same DFT with LaPt₂ ending in Pt₂, La at 1.0 Å, Pt₂ at 2.0 Å, La at 2.9 Å, which ranks 0.34 J/m² behind: electron barrier 0.65 eV, hole barrier 1.75 eV, dipole −0.43 eV and work of separation 1.09 J/m², with a bare work function of 4.02 eV for LaPt₂ and Pt–Se nearest across (its joined cell's furthest atom, of La, moved 0.70 Å; less sure, for a rearranged bare slab)", "another pair of endings ties with the first, in this ranking or in the potential's alone, so its values could have come first"], "bonding": "shortest distance across 2.50 Å (Pt–Cu, the film's atom first); contacts within 1.17 times their covalent radii and 0.7 Å of both atoms' shortest: Pt–Cu 3.2 per nm² at 2.50 Å, La–Cu 7.9 per nm² at 3.09–3.75 Å, La–Se 14.3 per nm² at 3.17–3.52 Å, La–Ta 3.2 per nm² at 3.69–3.70 Å", "structure": {"cell_A": [[5.619, 5.619, 0.0], [-5.619, 5.619, 0.0], [0.0, 0.0, 46.08]], "symbols": "Cu Se Se Se Se Cu Cu Ta Cu Cu Ta Se Se Se Se Cu Cu Se Se Se Se Cu Cu Ta Cu Cu Ta Se Se Se Se Cu Cu Se Se Se Se Cu Cu Ta Cu Cu Ta Se Se Se Se Cu Cu Se Se Se Se Cu Cu Ta Cu Cu Ta Se Se Se Se Cu Pt Pt La Pt Pt La Pt Pt La Pt Pt La Pt Pt La Pt Pt La Pt Pt La Pt Pt La Pt Pt La Pt Pt La Pt Pt La Pt Pt La", "substrate_atoms": 64, "positions_from_the_learned_potential_A": [[2.8, 2.81, 6.56], [4.24, 4.24, 7.69], [1.37, 1.38, 7.69], [-1.39, 4.23, 7.65], [1.39, 7.01, 7.65], [0.0, 8.36, 9.08], [2.74, 5.62, 9.08], [2.81, 2.81, 9.13], [-0.0, 2.87, 9.09], [-2.76, 5.61, 9.08], [2.81, 8.43, 8.98], [1.39, 4.22, 10.52], [-1.4, 7.01, 10.52], [1.41, 9.82, 10.45], [4.2, 7.03, 10.44], [-2.81, 8.43, 11.88], [2.81, 8.43, 11.88], [4.22, 4.22, 13.28], [-4.22, 7.02, 13.28], [-1.4, 4.22, 13.28], [1.4, 7.02, 13.28], [-0.0, 8.43, 14.69], [2.81, 5.62, 14.69], [-2.81, 8.43, 14.69], [0.0, 2.81, 14.69], [-2.81, 5.62, 14.69], [2.81, 8.43, 14.69], [1.4, 4.22, 16.1], [-1.4, 7.02, 16.1], [-4.22, 4.22, 16.1], [-1.4, 1.4, 16.1], [-2.81, 8.43, 17.5], [2.81, 8.43, 17.5], [4.22, 4.22, 18.9], [-4.22, 7.02, 18.9], [-1.4, 4.22, 18.9], [1.4, 7.02, 18.9], [-0.0, 8.43, 20.31], [2.81, 5.62, 20.31], [-2.81, 8.43, 20.31], [0.0, 2.81, 20.31], [-2.81, 5.62, 20.31], [2.81, 8.43, 20.31], [1.4, 4.22, 21.72], [-1.4, 7.02, 21.72], [-4.22, 4.22, 21.72], [-1.4, 1.4, 21.72], [2.81, 2.82, 23.11], [2.81, 8.42, 23.11], [4.18, 4.26, 24.53], [1.38, 1.39, 24.49], [-1.37, 4.21, 24.48], [1.39, 6.99, 24.47], [-0.0, 8.42, 25.79], [2.74, 5.63, 25.94], [2.77, 2.8, 25.91], [0.0, 2.82, 25.88], [-2.76, 5.64, 25.8], [2.79, 8.42, 25.87], [1.42, 4.16, 27.49], [-1.38, 7.06, 27.31], [-4.2, 4.24, 27.37], [-1.41, 1.46, 27.37], [1.61, 7.68, 28.5], [4.28, 4.91, 39.52], [-1.34, 7.9, 39.51], [1.46, 3.6, 39.19], [0.07, 0.78, 37.76], [2.87, 6.39, 37.76], [-1.34, 9.21, 36.91], [1.47, 2.19, 35.92], [1.46, 4.98, 35.92], [4.28, 6.4, 34.98], [2.86, 3.58, 34.02], [0.07, 9.21, 34.0], [1.46, 6.35, 33.08], [4.22, 4.92, 32.08], [-1.37, 7.77, 32.17], [1.47, 3.56, 31.02], [0.16, 0.74, 30.39], [2.81, 6.38, 30.32], [4.35, 4.38, 28.82], [-1.34, 4.91, 39.52], [-1.34, 2.29, 39.51], [1.46, 9.22, 39.19], [0.07, 6.4, 37.76], [-2.75, 6.39, 37.76], [-1.34, 3.59, 36.91], [1.47, 7.81, 35.92], [-4.15, 4.98, 35.92], [-1.34, 6.4, 34.98], [-2.74, 3.62, 34.0], [0.08, 3.58, 34.0], [-4.15, 6.42, 33.13], [-1.23, 4.92, 32.02], [-1.34, 2.15, 32.15], [1.49, 9.23, 31.18], [0.14, 6.56, 30.3], [-2.85, 6.38, 30.37], [-1.38, 4.47, 28.8]], "relaxed_positions_A": [[2.8, 2.81, 6.56], [4.24, 4.24, 7.69], [1.37, 1.38, 7.69], [-1.39, 4.23, 7.65], [1.39, 7.01, 7.65], [0.0, 8.36, 9.08], [2.74, 5.62, 9.08], [2.81, 2.81, 9.13], [-0.0, 2.87, 9.09], [-2.76, 5.61, 9.08], [2.81, 8.43, 8.98], [1.39, 4.22, 10.52], [-1.4, 7.01, 10.52], [1.41, 9.82, 10.45], [4.2, 7.03, 10.44], [-2.81, 8.43, 11.88], [2.81, 8.43, 11.88], [4.22, 4.22, 13.28], [-4.22, 7.02, 13.28], [-1.4, 4.22, 13.28], [1.4, 7.02, 13.28], [0.0, 8.43, 14.69], [2.81, 5.62, 14.69], [-2.81, 8.43, 14.69], [0.0, 2.81, 14.69], [-2.81, 5.62, 14.69], [2.81, 8.43, 14.69], [1.4, 4.22, 16.1], [-1.4, 7.02, 16.1], [-4.22, 4.22, 16.1], [-1.4, 1.4, 16.1], [-2.81, 8.43, 17.5], [2.81, 8.43, 17.5], [4.22, 4.22, 18.9], [-4.22, 7.02, 18.9], [-1.4, 4.22, 18.9], [1.4, 7.02, 18.9], [0.0, 8.43, 20.31], [2.81, 5.62, 20.31], [-2.81, 8.43, 20.31], [0.0, 2.81, 20.31], [-2.81, 5.62, 20.31], [2.81, 8.43, 20.31], [1.4, 4.22, 21.72], [-1.4, 7.02, 21.72], [-4.22, 4.22, 21.72], [-1.4, 1.4, 21.72], [2.78, 2.78, 23.12], [2.8, 8.39, 23.12], [4.19, 4.18, 24.52], [1.38, 1.33, 24.5], [-1.34, 4.12, 24.5], [1.44, 6.92, 24.52], [-0.0, 8.34, 25.84], [2.78, 5.52, 26.03], [2.8, 2.72, 25.92], [0.0, 2.72, 25.97], [-2.75, 5.55, 25.81], [2.82, 8.35, 25.93], [1.46, 4.06, 27.52], [-1.35, 6.92, 27.29], [-4.27, 4.24, 27.29], [-1.42, 1.35, 27.44], [1.52, 7.88, 28.6], [4.27, 5.08, 39.49], [-1.35, 8.07, 39.48], [1.46, 3.77, 39.16], [0.07, 0.95, 37.73], [2.86, 6.56, 37.73], [-1.35, 9.38, 36.88], [1.46, 2.36, 35.89], [1.46, 5.15, 35.89], [4.27, 6.57, 34.95], [2.84, 3.76, 33.99], [0.05, 9.38, 34.01], [1.47, 6.56, 32.97], [4.22, 5.09, 32.06], [-1.38, 7.97, 32.13], [1.42, 3.81, 31.04], [0.12, 0.89, 30.3], [2.85, 6.53, 30.24], [4.27, 3.92, 29.08], [-1.35, 5.08, 39.49], [-1.35, 2.45, 39.48], [1.46, 9.39, 39.16], [0.07, 6.57, 37.73], [-2.76, 6.56, 37.73], [-1.35, 3.76, 36.88], [1.46, 7.98, 35.89], [-4.16, 5.15, 35.89], [-1.35, 6.57, 34.95], [-2.76, 3.78, 33.98], [0.06, 3.75, 33.98], [-4.16, 6.64, 33.02], [-1.29, 5.09, 32.01], [-1.34, 2.33, 32.09], [1.44, 9.47, 31.25], [0.07, 6.66, 30.23], [-2.83, 6.6, 30.29], [-1.47, 4.27, 29.02]], "largest_force_eV_per_A": 0.041}, "notes_on_the_results": {"known_limit": "No atom of Cu₃TaSe₄ moved so far in the joined cell, so that slab may have rearranged differently there, or not at all. Against measurements of liquid metals on crystals with a gap, this method's works of separation did worse than predicting no change. They are those of ideal, clean faces, and can be many times the measured ones, above all on diamond, SiC and nitrides.", "warnings": ["Cu₃TaSe₄'s bare levels, and so the dipole, are those of its partly filled plane, and may be far from a real surface's. So may the line-up, where the crystals hardly bond.", "The joined cell has rearranged, moving an atom of Cu in Cu₃TaSe₄ by 1.4 Å, and another search could end elsewhere.", "Alone, the slab of Cu₃TaSe₄ has rearranged, moving an atom of Cu by 4.0 Å, much as in the joined cell. Its bare levels are that slab's, and the work is measured against it.", "Alone, the slab of LaPt₂ has rearranged, moving an atom of La by 2.7 Å. Its bare levels are that slab's, and the work is measured against it."]}, "run_times": ["structure search with the learned potential PET-MAD and D3 (100 atoms): 258 s on 16 vCPUs (AMD EPYC).", "r²SCAN+rVV10 potentials and edges of a bulk crystal in our DFT code (8 atoms): 5 s on 16 vCPUs (AMD EPYC).", "HSE06 band edges of a bulk crystal in our DFT code (8 atoms): 12 s on 16 vCPUs (AMD EPYC).", "r²SCAN+rVV10 relaxation of a slab in our DFT code, 7 runs (36 to 100 atoms): 33 to 490 s each on 16 vCPUs (AMD EPYC, Intel Xeon).", "r²SCAN+rVV10 single point of a slab in our DFT code, 7 runs (36 to 100 atoms): 76 to 619 s each on 16 vCPUs (Intel Xeon)."]}